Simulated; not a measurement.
{"formula": "CuAsBr", "space_group": "R-3m", "property": "orbital make-up of the electronic states", "method": {"name": "r²SCAN+rVV10, with Löwdin's projections of the states", "program": "our DFT code", "known_error": "In our tests on 61 crystals, our DFT code and VASP agreed within 0.05 eV on a centre and 1 point on a share nine times in ten, but another choice of orbitals often changes a share by 10 to 60% of itself, and typically moves a centre by 0.1 eV, or by 0.3 for an early metal's d and 0.7 for a metal's p."}, "notes": ["Our DFT code projects the states on free atoms' orbitals, made orthogonal by Löwdin's method, and our own script averages over energy, so counts and shares are approximate.", "A shell's centre is the mean energy of the middle 80% of its filled states, over all its element's atoms, and its marks are the means around their 10% and 90% points. Its count includes its share of the bonds, so a formally empty shell has one too.", "Energies are from the Fermi level, and states are counted down to −12 eV, or −17 for As 4s, As 4p and Br 4p. A shell may have gaps between its marks, so its centre is a mean and needn't be a level. Weight in a distant band can pull a mark far out, and the centre too.", "Densities of states are of both spins, and are converged to about 5%, except beside narrow peaks and in dips. Those at the Fermi level are averaged over about 0.1 eV, so beside a steep edge they take in its tail.", "The rest of the states lies in shells that aren't named, such as most elements' outer s, or in no orbital, as between the atoms. Most metals' empty p shells aren't projected on, so their neighbours' counts and shares take in part of that weight.", "These states are calculated without spin–orbit coupling, which would split Br 4p.", "The remaining notes are on the crystal's structure and ground state.", "r²SCAN+rVV10 puts Cu's and Ag's filled d levels too high, so such a compound's gap is typically 1 to 2 eV too narrow, and can close."], "structure": {"cell": {"a": 3.783, "c": 33.184}, "sites": [["Cu", "6c", 0, 0, 0.0786], ["As", "6c", 0, 0, 0.1471], ["Br", "6c", 0, 0, 0.3806]], "relaxed_in": "r²SCAN+rVV10", "starting_structure": "a guess, made by putting other elements into another crystal's structure, and relaxing or resizing it with learned potentials"}, "values": {"filled_shells": {"Cu 3d": {"electrons_per_atom": 9.8, "centre_eV": -2.09, "lower_mark_eV": -4.0, "upper_mark_eV": -1.0}, "As 4s": {"electrons_per_atom": 1.7, "centre_eV": -11.87, "lower_mark_eV": -14.6, "upper_mark_eV": -6.1}, "As 4p": {"electrons_per_atom": 3.3, "centre_eV": null, "lower_mark_eV": null, "upper_mark_eV": -1.7}, "Br 4p": {"electrons_per_atom": 5.5, "centre_eV": -3.84, "lower_mark_eV": -5.5, "upper_mark_eV": -1.0}}, "states_at_the_fermi_level_per_eV_per_atom": 0.033, "mean_states_per_eV_per_atom_in_ranges_from_the_fermi_level": {"−1.5 to 0 eV": 0.86, "−0.3 to 0 eV": 0.097, "0 to 0.3 eV": 0.059, "0 to 1.5 eV": 0.2}, "shares_at_the_fermi_level_percent": {"Cu 3d": 32, "As 4p": 30, "Br 4p": 28, "As 4s": 7, "the rest": 4}, "states_at_the_fermi_level_per_eV_per_atom_of_its_element": {"Cu 3d": 0.032, "As 4s": 0.007, "As 4p": 0.03, "Br 4p": 0.028}}, "ground_state": {"method": "r²SCAN+rVV10", "program": "our DFT code", "energy_above_hull_meV_per_atom": 0, "magnetic_order": "none"}, "notes_on_the_results": {"notes": ["Part of As 4p lies far down, among the s bands, which pull its lower mark down to −8.9 eV, and can pull its centre too, which comes out at −4.51 eV, so neither is given as a value.", "Within 1.5 eV of the Fermi level the density of states, per eV and atom and averaged over about 0.1 eV, is highest (1.62) at −1.25 eV. It stays above half of that from −2.43 to −0.73 eV, which reaches beyond those 1.5 eV. Within 1.5 eV of the Fermi level it is lowest (0.022) at +0.05 eV.", "The remaining notes are on the crystal's structure and ground state.", "The crystal's relaxation began in space group C2/m with 6 atoms in the primitive cell, and ended within 0.03 Å of the higher symmetry of space group R-3m."]}, "run_times": {"this_property": ["Our DFT code, r²SCAN+rVV10 single point with density of states (6 atoms, 484 k-points, 2,400-point k-mesh for the density of states): 36 s on 16 vCPUs (Intel Xeon)."]}}